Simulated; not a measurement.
{"material": "P2₁ AsS₂(100) on R-3c AlF₃(0001)", "family": "junctions of semiconductors and insulators", "design": {"substrate": "AlF3", "film": "AsS2", "fit": 1}, "method": "One abrupt interface between two stoichiometric slabs in vacuum, at 0 K, with the film strained to the substrate. Indices are on the axes of each space group's standard setting. Each crystal was relaxed beforehand in r²SCAN+rVV10 in VASP. The learned potential PET-MAD ranked its faces and endings, and with D3 chose the arrangement, and but for magnetic metals and some other magnets set the film's thinning and inner displacements and each slab's far face, which DFT holds as they are. r²SCAN+rVV10 in our DFT code (PAW, 480 eV, dipole correction) relaxed up to 6 Å on each side of the interface, and the same atoms of each slab alone, for up to three pairs of endings. The values are those of the pair with the highest work of separation less the cost of its two cuts, which is the potential's less what the bare slabs gain in DFT. Band edges are those of the unstrained bulk crystals in HSE06, plus any spin–orbit shift from r²SCAN in VASP, lined up by the atoms' potentials in each slab's middle, and followed to the interface along any field there.", "check_against_measurements": {"summary": "The valence offsets were compared with published measurements on 103 pairs, whatever face was measured, and the conduction offsets on 40, many of them derived from measured gaps. They were 0.91 and 0.93 eV off (root mean square). Half of the valence offsets were within 0.38 eV, but 19 missed by over 1 eV, and the worst by 3.9 eV. Sorted afterwards, those with a face that is said to be made neutral by a partly filled plane, or with a warning of a field, did no better than predicting no change, and those with a gap of over 6 eV were about 1.2 eV off. The work and the dipole are unchecked. About a fifth of the library was added after this comparison: most of its magnets, ordered alloys and semimetals, every crystal of over 24 atoms, and those with Pr, Nd or a noble gas.", "properties": {"valence offset": {"bar": "missed, with a mean error in a change of 0.92 eV, against a bar of 0.35 and 1.76 for predicting no change", "least_change_taken_as_resolved": "0.95 eV"}, "conduction offset": {"bar": "missed, with a mean error in a change of 0.70 eV, against a bar of 0.35 and 1.42 for predicting no change", "least_change_taken_as_resolved": "0.95 eV"}}}, "known_limit": "Our DFT code often warns that a k-mesh, which is shifted off Γ, lacks the crystal's symmetry. For 107 bulk crystals with that warning, the HSE06 gaps were within 0.1 eV of VASP's. Its effect on the slabs is untested.", "warnings": ["Nothing tests how far the two crystals would react in time, or whether this interface could be grown. Other faces, endings or oxygen contents can give very different values."], "caution": "Some of these results are doubtful; see the notes after them.", "substrate": {"formula": "AlF3", "space_group": "R-3c", "lattice_lengths_A": [4.795, 4.795, 12.48], "face": "(0001)", "cells_in_the_ending": 2, "outer_planes_before_relaxing": "F, Al at 1.0 Å, F₅ at 2.1 Å", "on_the_relaxed_bare_face": "each element's outermost atom lies at a depth of 0.0 Å for F and 1.6 Å for Al", "hse06_gap_eV": 10.75, "r2scan_rvv10_gap_without_spin_orbit_coupling_eV": 9.22, "spin_orbit_coupling_included": false, "bare_ionisation_energy_eV": 13.93, "bare_electron_affinity_eV": 3.18}, "film": {"formula": "AsS2", "space_group": "P2_1", "lattice_lengths_A": [7.142, 9.996, 7.942], "face": "(100)", "cells_in_the_ending": 1, "outer_planes_before_relaxing": "As, S₂ at 1.5 Å, S₂ at 1.9 Å, AsS₂ at 2.3 Å", "on_the_relaxed_bare_face": "each element's outermost atom lies at a depth of 0.0 Å for As and 0.8 Å for S", "note": "The lattice lengths are the unstrained crystal's, and the bare levels the strained film's.", "hse06_gap_eV": 2.05, "r2scan_rvv10_gap_without_spin_orbit_coupling_eV": 1.44, "spin_orbit_coupling_included": true, "bare_ionisation_energy_eV": 5.88, "bare_electron_affinity_eV": 3.82}, "fit": "1 cell of AsS₂(100) on 4 of AlF₃(0001), with [001] along [1-100], in 79.7 Å² and 240 atoms; the film is strained by +4.6% and −4.1% in the plane and −0.5% along its normal", "values": {"valence_offset_eV": 6.06, "conduction_offset_eV": -2.63, "work_of_separation_J_per_m2": 0.22, "shortest_distance_across_A": 2.37, "interface_dipole_eV": -1.99, "alignment": "straddling (type I), with the lower conduction edge in AsS₂ and the higher valence edge in AsS₂"}, "standard_errors": {}, "definitions": {"valence_offset_eV": "The film's valence edge less the substrate's.", "conduction_offset_eV": "The film's conduction edge less the substrate's.", "work_of_separation_J_per_m2": "The energy to part the interface into two relaxed slabs, with the film still strained.", "shortest_distance_across_A": "The shortest distance between an atom of the substrate and one of the film.", "interface_dipole_eV": "How far joining raises the film's levels against the substrate's, from where a common vacuum level puts them."}, "search": ["the learned potential PET-MAD, with D3's dispersion, relaxed 64 placings of 2 pairs of endings, and has a work of separation of 0.19 J/m² for this one", "AlF₃(0001) is made neutral by a partly filled outer plane, and ends, before relaxing and in 2 cells of its face, in F, Al at 1.0 Å, F₅ at 2.1 Å", "AsS₂ ends, before relaxing and in one cell of its face, in As, S₂ at 1.5 Å, S₂ at 1.9 Å, AsS₂ at 2.3 Å", "AsS₂ is chiral, and the search may have laid it in either hand"], "other_endings": ["in the same DFT with AlF₃ ending in F₃, Al₂ at 1.0 Å, F₆ at 2.1 Å, which ranks 0.13 J/m² behind: valence offset +8.35 eV, conduction offset −0.34 eV, dipole −0.26 eV and work of separation 0.15 J/m², with a bare ionisation energy of 14.49 eV for AlF₃ and S–F nearest across (its joined cell's furthest atom, of F, moved 1.81 Å; less sure, for a rearranged joined cell and a rearranged bare slab)"], "bonding": "shortest distance across 2.37 Å (S–Al, the film's atom first); contacts within 1.17 times their covalent radii and 0.7 Å of both atoms' shortest: S–Al 1.3 per nm² at 2.37 Å", "structure": {"cell_A": [[-7.193, -4.153, 0.0], [4.795, -8.305, 0.0], [0.0, 0.0, 64.0]], "symbols": "F Al F F F F F Al Al F F F F F F Al Al F F F F F F Al Al F F F F F F Al Al F F F F F F Al Al F F F F F F Al Al F F F F F F Al Al F F F F F F Al Al F F F F F Al F F Al F F F F F Al Al F F F F F F Al Al F F F F F F Al Al F F F F F F Al Al F F F F F F Al Al F F F F F F Al Al F F F F F F Al Al F F F F F F Al Al F F F F F Al F As S S S S S As S As S S As As S S As S As S S S S S As As S S S S S As S As S S As As S S As S As S S S S S As As S S S S S As S As S S As As S S As S As S S S S S As As S S S S S As S As S S As As S S As S As S S S S S As", "substrate_atoms": 144, "positions_from_the_learned_potential_A": [[0.03, -2.58, 7.61], [0.05, -2.71, 9.23], [-1.46, -2.51, 10.0], [0.7, -4.1, 9.99], [-1.36, -5.57, 9.95], [-4.0, -6.35, 9.88], [-6.29, -5.58, 10.03], [2.32, -9.67, 11.03], [-4.81, -5.61, 11.13], [-0.91, -4.34, 12.15], [-2.91, -2.74, 12.1], [-0.96, -1.13, 12.08], [-5.73, -4.38, 12.06], [-5.35, -6.94, 12.14], [-3.37, -5.19, 12.07], [-2.39, -4.12, 13.14], [-0.01, -0.03, 13.15], [0.96, -3.91, 14.21], [0.52, -1.41, 14.16], [-1.45, -3.01, 14.2], [-3.84, -3.88, 14.19], [-1.93, -5.53, 14.17], [-3.84, -7.21, 14.17], [0.0, -2.77, 15.23], [-4.8, -2.77, 15.23], [-0.96, -1.66, 16.27], [-0.48, -4.15, 16.27], [1.44, -2.5, 16.27], [-3.35, -5.81, 16.27], [-5.28, -4.15, 16.27], [-3.35, -2.5, 16.27], [-2.4, -1.38, 17.31], [-4.8, -5.54, 17.31], [-6.24, -5.26, 18.35], [-4.31, -6.92, 18.35], [0.96, -4.43, 18.35], [-1.44, -5.26, 18.35], [-1.91, -2.77, 18.35], [-3.84, -4.43, 18.35], [0.0, -0.0, 19.39], [-2.4, -4.15, 19.39], [1.44, -3.04, 20.43], [-0.48, -1.38, 20.43], [-5.75, -3.88, 20.43], [-3.35, -3.04, 20.43], [-2.88, -5.54, 20.43], [-0.96, -3.88, 20.43], [-0.0, -2.77, 21.47], [-4.8, -2.77, 21.47], [-3.84, -6.64, 22.53], [-4.32, -4.14, 22.54], [0.94, -1.64, 22.54], [-1.48, -2.56, 22.5], [0.51, -4.15, 22.53], [-1.4, -5.84, 22.54], [-4.81, -5.53, 23.57], [-2.38, -1.39, 23.5], [-5.71, -4.36, 24.72], [-5.35, -6.88, 24.64], [-3.34, -5.24, 24.57], [-0.98, -4.47, 24.56], [-3.0, -2.7, 24.61], [-0.85, -1.19, 24.45], [-4.73, -8.19, 25.73], [-2.39, -4.07, 25.51], [-3.0, -4.54, 26.98], [-3.87, -7.14, 26.72], [0.96, -3.93, 26.92], [0.63, -1.28, 26.83], [-1.22, -2.96, 26.33], [-0.05, -2.68, 27.62], [-1.32, -2.32, 28.67], [2.42, -6.73, 7.61], [2.45, -6.87, 9.23], [0.94, -6.66, 10.0], [3.1, -8.26, 9.99], [1.04, -9.73, 9.95], [-1.6, -10.5, 9.88], [-3.9, -9.73, 10.03], [-0.08, -5.52, 11.03], [-2.41, -9.76, 11.13], [1.49, -8.49, 12.15], [-0.51, -6.89, 12.1], [1.44, -5.28, 12.08], [-3.33, -8.53, 12.06], [-2.95, -11.09, 12.14], [-0.97, -9.34, 12.07], [0.01, -8.27, 13.14], [2.39, -4.19, 13.15], [3.35, -8.07, 14.21], [2.91, -5.56, 14.16], [0.95, -7.16, 14.2], [-1.44, -8.03, 14.19], [0.47, -9.68, 14.17], [-1.45, -11.36, 14.17], [2.4, -6.92, 15.23], [-2.4, -6.92, 15.23], [1.44, -5.81, 16.27], [1.91, -8.31, 16.27], [3.84, -6.65, 16.27], [-0.96, -9.96, 16.27], [-2.88, -8.31, 16.27], [-0.96, -6.65, 16.27], [-0.0, -5.54, 17.31], [-2.4, -9.69, 17.31], [-3.84, -9.42, 18.35], [-1.91, -11.07, 18.35], [3.35, -8.58, 18.35], [0.96, -9.42, 18.35], [0.48, -6.92, 18.35], [-1.44, -8.58, 18.35], [2.4, -4.15, 19.39], [-0.0, -8.31, 19.39], [3.84, -7.19, 20.43], [1.91, -5.54, 20.43], [-3.35, -8.03, 20.43], [-0.96, -7.19, 20.43], [-0.48, -9.69, 20.43], [1.44, -8.03, 20.43], [2.4, -6.92, 21.47], [-2.4, -6.92, 21.47], [-1.44, -10.81, 22.54], [-1.91, -8.31, 22.52], [3.35, -5.8, 22.52], [0.98, -6.69, 22.59], [2.91, -8.31, 22.5], [0.95, -9.94, 22.5], [-2.4, -9.69, 23.57], [0.05, -5.54, 23.57], [-3.35, -8.57, 24.61], [-2.94, -11.13, 24.57], [-0.93, -9.4, 24.61], [1.45, -8.59, 24.58], [-0.51, -6.87, 24.73], [1.43, -5.2, 24.69], [-0.04, -0.08, 25.61], [0.06, -8.25, 25.63], [-0.64, -8.83, 27.03], [-2.43, -11.3, 26.94], [3.12, -8.64, 26.48], [2.94, -5.46, 26.72], [1.19, -7.2, 26.66], [2.9, -7.09, 27.28], [2.84, -7.21, 28.91], [-4.07, -2.58, 56.39], [-1.96, -2.36, 55.45], [-5.33, -3.9, 54.98], [-0.02, -8.94, 55.54], [3.13, -7.33, 55.13], [-1.22, -4.17, 54.88], [2.15, -5.34, 54.65], [-4.32, -5.62, 54.58], [1.55, -8.43, 53.9], [0.64, -6.39, 53.31], [-3.43, -8.6, 53.28], [-2.56, -5.06, 53.18], [-2.23, -10.35, 52.61], [-3.5, -3.17, 52.44], [-0.4, -1.37, 52.49], [0.95, -3.15, 52.04], [-0.75, -9.19, 51.28], [-1.97, -2.22, 51.02], [3.54, -7.07, 50.98], [-0.64, -3.99, 50.61], [-4.66, -6.33, 50.7], [-1.67, -7.63, 50.33], [2.6, -5.52, 50.09], [-5.6, -4.4, 50.09], [-3.11, -8.5, 48.73], [-3.83, -3.7, 48.76], [0.11, -1.06, 48.49], [-1.88, -10.26, 48.13], [1.27, -8.46, 48.2], [-2.96, -5.31, 47.87], [0.41, -6.41, 47.82], [0.99, -2.65, 47.6], [-0.28, -9.36, 46.75], [-1.09, -7.3, 46.31], [2.0, -5.52, 46.38], [-4.43, -6.15, 46.26], [3.22, -7.27, 45.76], [-5.35, -4.22, 45.65], [-2.23, -2.44, 45.7], [-0.87, -4.19, 45.24], [-2.53, -10.24, 44.4], [-3.79, -3.27, 44.21], [1.75, -8.12, 44.15], [-2.45, -5.03, 43.8], [0.72, -3.22, 43.88], [-3.48, -8.68, 43.51], [0.79, -6.56, 43.27], [-0.22, -1.29, 43.28], [2.27, -5.39, 41.91], [-5.64, -4.74, 41.94], [-1.7, -2.1, 41.67], [3.5, -7.15, 41.31], [-0.54, -9.51, 41.38], [-4.77, -6.35, 41.05], [-1.4, -7.46, 41.0], [-0.82, -3.7, 40.78], [-2.09, -10.41, 39.93], [-2.9, -8.34, 39.49], [0.19, -6.56, 39.56], [0.95, -3.04, 39.44], [1.41, -8.32, 38.94], [0.03, -1.11, 38.83], [-4.04, -3.49, 38.88], [-2.68, -5.23, 38.42], [2.85, -7.13, 37.58], [-5.6, -4.32, 37.39], [-0.06, -9.17, 37.33], [-4.26, -6.08, 36.98], [-1.09, -4.27, 37.06], [1.9, -5.57, 36.69], [-1.02, -7.61, 36.45], [-2.03, -2.34, 36.46], [0.46, -6.44, 35.09], [-0.26, -1.64, 35.12], [-3.51, -3.15, 34.85], [1.64, -8.22, 34.47], [-2.38, -10.61, 34.55], [0.62, -3.24, 34.25], [-3.25, -8.55, 34.22], [-2.61, -4.73, 33.93], [3.25, -7.34, 33.11], [2.42, -5.27, 32.7], [-1.7, -7.63, 32.79], [-0.86, -4.02, 32.6], [-0.52, -9.38, 32.04], [-1.76, -2.1, 31.98], [-5.63, -4.61, 31.99], [-4.33, -6.38, 31.22], [0.89, -8.17, 30.71], [-0.19, -1.03, 30.65], [-1.9, -10.08, 30.33], [0.99, -2.86, 29.89], [-3.1, -5.17, 29.82], [-0.08, -6.44, 30.22], [-3.07, -8.55, 29.64], [-1.86, -6.78, 28.75]], "relaxed_positions_A": [[0.03, -2.58, 7.61], [0.05, -2.71, 9.23], [-1.46, -2.51, 10.0], [0.7, -4.1, 9.99], [-1.36, -5.57, 9.95], [-4.0, -6.35, 9.88], [-6.29, -5.58, 10.03], [2.32, -9.67, 11.03], [-4.81, -5.61, 11.13], [-0.91, -4.34, 12.15], [-2.91, -2.74, 12.1], [-0.96, -1.13, 12.08], [-5.73, -4.38, 12.06], [-5.35, -6.94, 12.14], [-3.37, -5.19, 12.07], [-2.39, -4.12, 13.14], [-0.01, -0.03, 13.15], [0.96, -3.91, 14.21], [0.52, -1.41, 14.16], [-1.45, -3.01, 14.2], [-3.84, -3.88, 14.19], [-1.93, -5.53, 14.17], [-3.84, -7.21, 14.17], [0.0, -2.77, 15.23], [-4.8, -2.77, 15.23], [-0.96, -1.66, 16.27], [-0.48, -4.15, 16.27], [1.44, -2.5, 16.27], [-3.35, -5.81, 16.27], [-5.28, -4.15, 16.27], [-3.35, -2.5, 16.27], [-2.4, -1.38, 17.31], [-4.8, -5.54, 17.31], [-6.24, -5.26, 18.35], [-4.31, -6.92, 18.35], [0.96, -4.43, 18.35], [-1.44, -5.26, 18.35], [-1.91, -2.77, 18.35], [-3.84, -4.43, 18.35], [0.0, 0.0, 19.39], [-2.4, -4.15, 19.39], [1.44, -3.04, 20.43], [-0.48, -1.38, 20.43], [-5.75, -3.88, 20.43], [-3.35, -3.04, 20.43], [-2.88, -5.54, 20.43], [-0.96, -3.88, 20.43], [0.0, -2.77, 21.47], [-4.8, -2.77, 21.47], [-3.85, -6.64, 22.5], [-4.31, -4.15, 22.52], [0.95, -1.64, 22.51], [-1.48, -2.55, 22.47], [0.49, -4.14, 22.53], [-1.41, -5.84, 22.53], [-4.8, -5.54, 23.56], [-2.37, -1.39, 23.51], [-5.69, -4.38, 24.66], [-5.32, -6.89, 24.6], [-3.3, -5.31, 24.53], [-1.03, -4.43, 24.6], [-2.84, -2.68, 24.68], [-0.81, -1.2, 24.4], [-4.68, -8.18, 25.71], [-2.52, -4.14, 25.61], [-3.77, -4.08, 26.7], [-3.7, -7.11, 26.61], [1.13, -3.87, 26.91], [0.52, -1.47, 26.63], [-1.29, -3.82, 26.88], [-0.05, -2.78, 27.67], [-1.31, -1.92, 28.4], [2.42, -6.73, 7.61], [2.45, -6.87, 9.23], [0.94, -6.66, 10.0], [3.1, -8.26, 9.99], [1.04, -9.73, 9.95], [-1.6, -10.5, 9.88], [-3.9, -9.73, 10.03], [-0.08, -5.52, 11.03], [-2.41, -9.76, 11.13], [1.49, -8.49, 12.15], [-0.51, -6.89, 12.1], [1.44, -5.28, 12.08], [-3.33, -8.53, 12.06], [-2.95, -11.09, 12.14], [-0.97, -9.34, 12.07], [0.01, -8.27, 13.14], [2.39, -4.19, 13.15], [3.35, -8.07, 14.21], [2.91, -5.56, 14.16], [0.95, -7.16, 14.2], [-1.44, -8.03, 14.19], [0.47, -9.68, 14.17], [-1.45, -11.36, 14.17], [2.4, -6.92, 15.23], [-2.4, -6.92, 15.23], [1.44, -5.81, 16.27], [1.91, -8.31, 16.27], [3.84, -6.65, 16.27], [-0.96, -9.96, 16.27], [-2.88, -8.31, 16.27], [-0.96, -6.65, 16.27], [0.0, -5.54, 17.31], [-2.4, -9.69, 17.31], [-3.84, -9.42, 18.35], [-1.91, -11.07, 18.35], [3.35, -8.58, 18.35], [0.96, -9.42, 18.35], [0.48, -6.92, 18.35], [-1.44, -8.58, 18.35], [2.4, -4.15, 19.39], [0.0, -8.31, 19.39], [3.84, -7.19, 20.43], [1.91, -5.54, 20.43], [-3.35, -8.03, 20.43], [-0.96, -7.19, 20.43], [-0.48, -9.69, 20.43], [1.44, -8.03, 20.43], [2.4, -6.92, 21.47], [-2.4, -6.92, 21.47], [-1.43, -10.81, 22.52], [-1.9, -8.31, 22.49], [3.37, -5.82, 22.5], [0.99, -6.64, 22.59], [2.89, -8.32, 22.48], [0.96, -9.98, 22.52], [-2.38, -9.69, 23.56], [0.02, -5.5, 23.61], [-3.35, -8.57, 24.53], [-2.89, -11.13, 24.56], [-0.93, -9.37, 24.59], [1.44, -8.59, 24.56], [-0.52, -6.85, 24.74], [1.41, -5.17, 24.7], [-0.02, -0.1, 25.59], [0.08, -8.24, 25.63], [-0.62, -8.86, 27.01], [-2.38, -11.4, 26.95], [3.1, -8.6, 26.36], [3.03, -5.49, 26.64], [1.2, -7.2, 26.65], [2.93, -7.1, 27.26], [2.86, -7.16, 28.9], [-4.08, -2.52, 56.29], [-1.97, -2.3, 55.35], [-5.34, -3.84, 54.87], [-0.02, -8.88, 55.44], [3.12, -7.28, 55.03], [-1.23, -4.11, 54.77], [2.14, -5.29, 54.54], [-4.33, -5.57, 54.48], [1.54, -8.38, 53.79], [0.63, -6.34, 53.21], [-3.44, -8.54, 53.18], [-2.57, -5.01, 53.08], [-2.23, -10.3, 52.51], [-3.51, -3.12, 52.34], [-0.4, -1.31, 52.39], [0.94, -3.09, 51.94], [-0.76, -9.13, 51.17], [-1.97, -2.17, 50.92], [3.53, -7.02, 50.88], [-0.65, -3.93, 50.51], [-4.67, -6.28, 50.6], [-1.68, -7.58, 50.23], [2.59, -5.46, 49.98], [-5.61, -4.34, 49.99], [-3.12, -8.44, 48.63], [-3.84, -3.64, 48.65], [0.11, -1.0, 48.39], [-1.89, -10.2, 48.02], [1.26, -8.41, 48.1], [-2.97, -5.25, 47.77], [0.41, -6.36, 47.72], [0.98, -2.6, 47.49], [-0.28, -9.31, 46.64], [-1.1, -7.24, 46.21], [2.0, -5.46, 46.28], [-4.44, -6.1, 46.15], [3.22, -7.22, 45.66], [-5.36, -4.16, 45.54], [-2.23, -2.39, 45.6], [-0.88, -4.14, 45.14], [-2.54, -10.18, 44.3], [-3.8, -3.22, 44.11], [1.74, -8.07, 44.05], [-2.46, -4.98, 43.69], [0.71, -3.17, 43.78], [-3.49, -8.62, 43.41], [0.78, -6.51, 43.17], [-0.23, -1.24, 43.17], [2.26, -5.34, 41.81], [-5.65, -4.69, 41.84], [-1.7, -2.05, 41.57], [3.5, -7.09, 41.21], [-0.55, -9.45, 41.28], [-4.78, -6.3, 40.95], [-1.4, -7.4, 40.9], [-0.83, -3.64, 40.67], [-2.09, -10.35, 39.83], [-2.91, -8.29, 39.39], [0.19, -6.51, 39.46], [0.94, -2.99, 39.34], [1.41, -8.26, 38.84], [0.02, -1.05, 38.72], [-4.04, -3.43, 38.78], [-2.69, -5.18, 38.32], [2.85, -7.08, 37.48], [-5.61, -4.26, 37.29], [-0.07, -9.11, 37.23], [-4.27, -6.02, 36.87], [-1.1, -4.21, 36.96], [1.89, -5.52, 36.59], [-1.03, -7.55, 36.35], [-2.04, -2.28, 36.35], [0.45, -6.38, 34.99], [-0.27, -1.58, 35.02], [-3.51, -3.09, 34.75], [1.63, -8.18, 34.38], [-2.36, -10.56, 34.47], [0.64, -3.2, 34.17], [-3.24, -8.5, 34.15], [-2.62, -4.72, 33.89], [3.27, -7.3, 33.03], [2.43, -5.23, 32.62], [-1.7, -7.59, 32.71], [-0.85, -4.04, 32.58], [-0.5, -9.34, 31.96], [-1.79, -2.13, 31.92], [-5.61, -4.61, 31.87], [-4.32, -6.36, 31.1], [0.89, -8.12, 30.62], [-0.23, -1.08, 30.6], [-1.88, -10.07, 30.27], [0.87, -2.97, 29.85], [-3.16, -5.19, 29.6], [-0.1, -6.38, 30.17], [-3.03, -8.53, 29.59], [-1.79, -6.81, 28.65]], "largest_force_eV_per_A": 0.108}, "notes_on_the_results": {"warnings": ["AlF₃'s bare levels, and so the dipole, are those of its partly filled plane, and may be far from a real surface's. So may the line-up, where the crystals hardly bond.", "The joined cell has rearranged, moving an atom of F in AlF₃ by 2.4 Å, and another search could end elsewhere.", "Alone, the slab of AlF₃ has rearranged, moving an atom of F by 1.9 Å, much as in the joined cell. Its bare levels are that slab's, and the work is measured against it."]}, "run_times": ["structure search with the learned potential PET-MAD and D3 (240 atoms): 2,149 s on 16 vCPUs (AMD EPYC).", "r²SCAN+rVV10 potentials and edges of a bulk crystal in our DFT code, 2 runs (8 to 24 atoms): 9 to 21 s each on 16 vCPUs (AMD EPYC, Intel Xeon).", "HSE06 band edges of a bulk crystal in our DFT code, 2 runs (8 to 24 atoms): 10 to 20 s each on 16 vCPUs (AMD EPYC, Intel Xeon).", "r²SCAN+rVV10 relaxation of a slab in our DFT code, 5 runs (96 to 240 atoms): 204 to 1,383 s each on 16 vCPUs (Intel Xeon).", "r²SCAN+rVV10 single point of a slab in our DFT code, 5 runs (96 to 240 atoms): 72 to 700 s each on 16 vCPUs (Intel Xeon)."]}